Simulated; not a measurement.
{"formula": "Lu6RuO12", "space_group": "R-3", "property": "magnetic ground state among collinear orders", "method": {"name": "r²SCAN", "program": "dft", "known_error": "On oxides and halides that come out as metals without a U in our tests, it told rightly whether a magnet has a net moment or is an antiferromagnet in 25 of 44, and gave moments to 32 of 38 that have no magnetic order. Its competing phases and elements may have used one too. Put on one zero, their energies agreed within 0.13 meV per atom in nine of ten, but about one magnetic run in fifty ended in another state."}, "notes": ["The moments are spins alone, and a site's is that within a sphere whose radius is about 0.4 of its atom's shortest bond. That holds only a third to three quarters of a 4d or 5d ion's spin.", "A label such as O1 counts that element's sites, in the structure's order.", "The polarisation is averaged over about 0.1 eV.", "Without a U, r²SCAN can turn an insulating oxide or halide with moments into a metal.", "r²SCAN can give a metal moments that are too large, or that the real one lacks, and can choose the wrong order."], "caution": "Some of these results are doubtful; see the notes after them.", "values": {"magnetic_order": "ferromagnetic", "kind_of_order_is_decided_in_this_method": true, "net_moment_μB_per_formula_unit": 2.0, "magnetisation_T": 0.097, "site_moments_μB": {"Ru": 1.35, "O1": -0.04, "O2": 0.07}, "spin_polarisation_at_fermi_level_percent": 98, "whole_band_gap_of_the_insulating_spin_eV": 1.39, "list_of_orders": [{"order": "parallel spins", "energy_meV_per_magnetic_atom": 0}, {"order": "spins opposed in 1/6 of the Ru–Ru pairs at 6.29 Å", "energy_meV_per_magnetic_atom": 16.8}, {"order": "spins opposed in all of the Ru–Ru pairs at 6.29 Å", "energy_meV_per_magnetic_atom": 24}, {"order": "spins opposed in 1/3 of the Ru–Ru pairs at 6.29 Å", "energy_meV_per_magnetic_atom": 32}]}, "structure": {"cell": {"a": 9.555, "c": 9.088}, "sites": [["Lu", "18f", 0.0435, 0.2567, 0.6452], ["Ru", "3a", 0, 0, 0], ["O", "18f", 0.0326, 0.2217, 0.3992], ["O", "18f", 0.0391, 0.1894, 0.8874]], "relaxed_in": "r²SCAN", "starting_structure": "a guess, made by putting other elements into another crystal's structure, and relaxing or resizing it with learned potentials"}, "ground_state": {"method": "r²SCAN", "program": "dft", "energy_above_hull_meV_per_atom": 3}, "notes_on_the_results": {"notes": ["By their coarse meshes of k-points, the list's energies can be several meV off.", "This is the lowest state found from eight collinear starts. The list's distances and energies, per Ru, are from rougher runs with fewer k-points, on the structure relaxed from parallel spins. With the full k-points, and relaxed only where that promised a gain, the best other state of short period lies 23 meV per Ru higher. An order that turns over less often, as with two layers up and two down, lies closer to parallel spins, at +15.5 meV per Ru with the full k-points, but isn't counted as the best other state. The list leaves out further states, from +34 up.", "The Ru ions lie on a symmetry axis and, by a rough count from the net moment, may have their d level partly filled. Uniform strains that split it led to no clearly lower state, but no run started from a Jahn–Teller distortion that alternates from ion to ion. So r²SCAN could have missed a gap that needs such a distortion, or an order of the orbitals or charges.", "The ground state's Fermi level lies about 0.1 eV below a gap of about 1.1 eV, with 1 hole between them for every 19 atoms. It is a half-metal, with its gap in the minority spin.", "The ground state leaves out spin–orbit coupling, which is strong on Ru, and can change or remove the moments, and with them the order and any gap."]}}